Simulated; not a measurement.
{"material": "I4₁/amd YSi₂(001) on Pm-3m CsCl(110)", "family": "metals on semiconductors and insulators", "design": {"substrate": "CsCl", "film": "YSi2", "fit": 1}, "method": "One abrupt interface between two stoichiometric slabs in vacuum, at 0 K, with the film strained to the substrate. Indices are on the axes of each space group's standard setting. Each crystal was relaxed beforehand in r²SCAN+rVV10 in VASP. The learned potential PET-MAD ranked its faces and endings, and with D3 chose the arrangement, and but for magnetic metals and some other magnets set the film's thinning and inner displacements and each slab's far face, which DFT holds as they are. r²SCAN+rVV10 in our DFT code (PAW, 480 eV, dipole correction) relaxed up to 6 Å on each side of the interface, and the same atoms of each slab alone, for up to three pairs of endings. The values are those of the pair with the highest work of separation less the cost of its two cuts, which is the potential's less what the bare slabs gain in DFT. Band edges are those of the unstrained bulk crystals in HSE06, plus any spin–orbit shift from r²SCAN in VASP, lined up by the atoms' potentials in each slab's middle, and followed to the interface along any field there.", "check_against_measurements": {"summary": "The barriers were compared with published measurements on 249 pairs, whatever face was measured and with a pair's two barriers related by its measured gap, and were 0.45 eV off for electrons and 0.53 for holes (root mean square), with the largest misses on wide gaps. Their differences between two substrates under one metal beat predicting none, though for electrons only narrowly without the gaps of over 5 eV, but those between two metals on one substrate didn't: they were 0.44 eV off against 0.38, though 70% of those measured at 0.2 eV or more had the right sign. The works were compared with those of 62 pairs, mostly from liquid drops on ceramics or glass and then raised by 28% (the median by which the solid metals' calculated surface energies exceed their liquids' measured surface tensions), and were 0.76 J/m² too high on average, most of all on nitrides, SiC and diamond, and their differences were worse than predicting none (1.04 against 0.54 J/m²). The dipole is unchecked. Where two metals' barriers were calculated to differ by 0.65 eV or more, the measured difference was typically a third of that, so a ranking of metals is the calculation's, and may not hold in real contacts. The 25 electron barriers that were calculated at 0.6 eV or less, with 1.5 eV or more for holes, were 0.5 eV too low on average. About a fifth of the library was added after this comparison: most of its magnets, ordered alloys and semimetals, every crystal of over 24 atoms, and those with Pr, Nd or a noble gas. Eleven electron barriers with those metals, seven of them Cr's, were then 0.77 eV off, or 0.43 without Cr on BN, which was 2.2 eV too low. Three more were stopped unfinished.", "properties": {"electron barrier": {"bar": "missed, with an error in a change of substrate of 0.63 eV, against a bar of 0.40 and 1.31 for predicting no change", "least_change_taken_as_resolved": "0.65 eV"}, "hole barrier": {"bar": "missed, with an error in a change of substrate of 0.80 eV, against a bar of 0.40 and 1.71 for predicting no change", "least_change_taken_as_resolved": "0.8 eV"}}, "failed": {"a barrier's change between two metals on one substrate": "an error of 0.44 eV, against a bar of 0.40 and 0.38 for predicting no change", "work of separation": "an error in a change of 1.04 J/m², against a bar of 0.45 and 0.54 for predicting no change"}}, "known_limit": "Against measurements of liquid metals on crystals with a gap, this method's works of separation did worse than predicting no change. They are those of ideal, clean faces, and can be many times the measured ones, above all on diamond, SiC and nitrides.", "warnings": ["Nothing tests how far the two crystals would react in time, or whether this interface could be grown. Other faces, endings or oxygen contents can give very different values."], "substrate": {"formula": "CsCl", "space_group": "Pm-3m", "lattice_lengths_A": [4.092, 4.092, 4.092], "face": "(110)", "cells_in_the_ending": 1, "outer_planes_before_relaxing": "CsCl, CsCl at 2.9 Å", "on_the_relaxed_bare_face": "each element's outermost atom lies at a depth of 0.0 Å for Cs and 0.0 Å for Cl", "hse06_gap_eV": 6.59, "r2scan_rvv10_gap_without_spin_orbit_coupling_eV": 5.82, "spin_orbit_coupling_included": true, "bare_ionisation_energy_eV": 6.46, "bare_electron_affinity_eV": -0.13}, "film": {"formula": "YSi2", "space_group": "I4_1/amd", "lattice_lengths_A": [3.953, 3.953, 14.593], "face": "(001)", "cells_in_the_ending": 1, "outer_planes_before_relaxing": "Si, Y at 1.2 Å, Si at 2.4 Å", "on_the_relaxed_bare_face": "each element's outermost atom lies at a depth of 0.0 Å for Si and 1.1 Å for Y", "note": "The lattice lengths are the unstrained crystal's, and the bare levels the strained film's.", "bare_work_function_eV": 4.48}, "fit": "3 cells of YSi₂(001) on 2 of CsCl(110), with [010] along [001], in 47.4 Å² and 64 atoms; the film is strained by +3.5% and −2.4% in the plane and −0.5% along its normal", "values": {"electron_barrier_eV": 3.8, "hole_barrier_eV": 2.79, "work_of_separation_J_per_m2": 0.28, "shortest_distance_across_A": 3.26, "interface_dipole_eV": 0.81}, "standard_errors": {}, "definitions": {"electron_barrier_eV": "The substrate's conduction edge less the Fermi level.", "hole_barrier_eV": "The Fermi level less the substrate's valence edge.", "work_of_separation_J_per_m2": "The energy to part the interface into two relaxed slabs, with the film still strained.", "shortest_distance_across_A": "The shortest distance between an atom of the substrate and one of the film.", "interface_dipole_eV": "How far joining raises the film's levels against the substrate's, from where a common vacuum level puts them."}, "search": ["the learned potential PET-MAD, with D3's dispersion, relaxed 32 placings, and has a work of separation of 0.28 J/m² for this one", "CsCl ends, before relaxing and in one cell of its face, in CsCl, CsCl at 2.9 Å", "YSi₂ ends, before relaxing and in one cell of its face, in Si, Y at 1.2 Å, Si at 2.4 Å"], "other_endings": [], "bonding": "shortest distance across 3.26 Å (Si–Cl, the film's atom first); contacts within 1.17 times their covalent radii and 0.7 Å of both atoms' shortest: Si–Cs 4.2 per nm² at 3.83–3.86 Å, Y–Cs 2.1 per nm² at 4.25 Å", "structure": {"cell_A": [[4.092, 0.0, 0.0], [0.0, 11.575, 0.0], [0.0, 0.0, 48.0]], "symbols": "Cs Cl Cs Cl Cs Cl Cs Cl Cs Cl Cs Cl Cs Cl Cs Cl Cs Cl Cs Cl Cs Cl Cs Cl Cs Cl Cs Cl Si Y Si Si Y Si Si Y Si Si Y Si Si Y Si Si Y Si Si Y Si Si Y Si Si Y Si Si Y Si Si Y Si Si Y Si", "substrate_atoms": 28, "positions_from_the_learned_potential_A": [[0.0, 5.79, 7.31], [2.05, 2.89, 7.33], [0.01, 2.9, 10.2], [2.04, 5.79, 10.18], [0.0, 0.0, 13.11], [2.05, 2.89, 13.11], [0.0, 2.89, 16.01], [2.05, 0.0, 16.01], [0.0, 0.0, 18.9], [2.05, 2.89, 18.9], [0.01, 2.92, 21.83], [2.06, 0.01, 21.79], [0.03, 0.0, 24.64], [2.08, 2.93, 24.7], [0.0, 11.57, 7.31], [2.05, 8.68, 7.33], [0.01, 8.69, 10.2], [2.04, 0.0, 10.18], [0.0, 5.79, 13.11], [2.05, 8.68, 13.11], [0.0, 8.68, 16.01], [2.05, 5.79, 16.01], [0.0, 5.79, 18.9], [2.05, 8.68, 18.9], [0.01, 8.67, 21.83], [2.05, 5.79, 21.81], [0.03, 5.79, 24.75], [2.07, 8.66, 24.68], [0.06, 7.71, 40.69], [2.11, 5.79, 39.56], [0.06, 7.71, 38.4], [0.06, 5.78, 37.11], [2.1, 7.71, 35.96], [0.06, 5.79, 34.81], [2.1, 5.79, 33.64], [0.06, 7.71, 32.49], [2.11, 5.78, 31.34], [2.1, 7.69, 30.02], [0.06, 5.79, 28.87], [2.1, 3.78, 27.69], [0.06, 3.85, 40.69], [2.11, 1.93, 39.56], [0.06, 3.86, 38.4], [0.06, 1.93, 37.11], [2.1, 3.86, 35.96], [0.06, 1.93, 34.81], [2.1, 1.93, 33.64], [0.06, 3.86, 32.49], [2.11, 1.95, 31.34], [2.1, 3.88, 30.02], [0.06, 1.94, 28.92], [2.1, 11.57, 27.83], [0.06, 11.57, 40.69], [2.11, 9.64, 39.56], [0.06, 11.57, 38.4], [0.06, 9.64, 37.11], [2.1, 11.57, 35.96], [0.06, 9.65, 34.81], [2.1, 9.64, 33.64], [0.06, 11.57, 32.49], [2.11, 9.61, 31.34], [2.1, 11.57, 30.1], [0.06, 9.63, 28.92], [2.1, 7.78, 27.7]], "relaxed_positions_A": [[0.0, 5.79, 7.31], [2.05, 2.89, 7.33], [0.01, 2.9, 10.2], [2.04, 5.79, 10.18], [0.0, 0.0, 13.11], [2.05, 2.89, 13.11], [0.0, 2.89, 16.01], [2.05, 0.0, 16.01], [0.0, 0.0, 18.9], [2.05, 2.89, 18.9], [0.01, 2.91, 21.78], [2.06, 0.0, 21.77], [0.02, 0.0, 24.58], [2.06, 2.9, 24.63], [0.0, 11.57, 7.31], [2.05, 8.68, 7.33], [0.01, 8.69, 10.2], [2.04, 0.0, 10.18], [0.0, 5.79, 13.11], [2.05, 8.68, 13.11], [0.0, 8.68, 16.01], [2.05, 5.79, 16.01], [0.0, 5.79, 18.9], [2.05, 8.68, 18.9], [0.01, 8.67, 21.78], [2.06, 5.79, 21.81], [0.02, 5.79, 24.69], [2.06, 8.68, 24.63], [0.06, 7.71, 40.71], [2.11, 5.78, 39.58], [0.06, 7.71, 38.42], [0.06, 5.78, 37.13], [2.1, 7.71, 35.98], [0.06, 5.78, 34.83], [2.1, 5.78, 33.66], [0.06, 7.71, 32.54], [2.1, 5.78, 31.37], [2.1, 7.7, 30.05], [0.05, 5.78, 28.94], [2.1, 3.83, 27.76], [0.06, 3.85, 40.71], [2.11, 1.92, 39.58], [0.06, 3.85, 38.42], [0.06, 1.92, 37.13], [2.1, 3.85, 35.98], [0.06, 1.93, 34.83], [2.1, 1.92, 33.66], [0.06, 3.86, 32.54], [2.1, 1.94, 31.36], [2.1, 3.87, 30.05], [0.05, 1.94, 28.93], [2.1, 11.57, 27.83], [0.06, 11.57, 40.71], [2.11, 9.64, 39.58], [0.06, 11.57, 38.42], [0.06, 9.64, 37.13], [2.1, 11.57, 35.98], [0.06, 9.64, 34.83], [2.1, 9.64, 33.66], [0.06, 11.57, 32.53], [2.1, 9.63, 31.36], [2.1, 11.57, 30.09], [0.05, 9.63, 28.93], [2.1, 7.73, 27.76]], "largest_force_eV_per_A": 0.015}, "run_times": ["structure search with the learned potential PET-MAD and D3 (64 atoms): 92 s on 16 vCPUs (AMD EPYC).", "r²SCAN+rVV10 potentials and edges of a bulk crystal in our DFT code (2 atoms): 5 s on 16 vCPUs (AMD EPYC).", "HSE06 band edges of a bulk crystal in our DFT code (2 atoms): 5 s on 16 vCPUs (AMD EPYC).", "r²SCAN+rVV10 relaxation of a slab in our DFT code, 3 runs (28 to 64 atoms): 21 to 108 s each on 16 vCPUs (AMD EPYC, Intel Xeon).", "r²SCAN+rVV10 single point of a slab in our DFT code, 3 runs (28 to 64 atoms): 27 to 91 s each on 16 vCPUs (AMD EPYC, Intel Xeon)."]}